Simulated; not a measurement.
{"what": "One Ar atom of 25 eV hits Si(111), with one CH₃ on each top Si atom, along the normal, as an ion from a plasma would", "aimed_at": "point 1 of an evenly scattered sequence", "series": "Other records change one of the energy, the projectile, the angle, the aim and the surface.", "method": "Born–Oppenheimer dynamics on r²SCAN forces from plane-wave PAW DFT in VASP, at a cutoff of 400 eV, with the PAW files Si_GW, H_GW, C_GW_new and Ar_GW, one k-point off Γ, Gaussian smearing of 0.08 eV and no dipole correction. Our script moved the atoms by velocity Verlet, with a varying time step. The slab was relaxed in r²SCAN, to forces of 0.01 eV/Å, and starts at rest, with no thermal or zero-point motion. The Ar arrives as a neutral atom with 25 eV far from the surface, and stands for an ion that has been neutralised on its way in. The atoms at the slab's back are on weak springs, with friction and a mass of at least 16 daltons, so that they take up the shock as a deep solid would. Atoms over 4.3 Å to the side of the first contact have a weaker friction, which takes up what would have spread sideways, unless the projectile has touched them or they're off their sites. Spin-polarised states are tried as atoms come loose. They're also tried every 70 steps while a bond is broken. If a trial's state is lower, and the atom or group that gains the moment is loose, that gets the difference back as motion, having been pulled back by too high a state. Otherwise the difference is lost. Whatever comes clear of the slab is taken out of the cell, and its energy is corrected for the rest of its way by calculating it and the slab apart. The run ends 60 fs after the last atom had 1 eV or was on its way out, or at a limit of time or steps. It goes on for up to 510 fs after the hardest collision while a halogen, or a projectile heavier than He, is driven in and most of the energy is potential, since it may then rebound. If a bond has changed, an atom other than H is over 2 Å from its place, or the slab has gained or lost an atom, it's then relaxed with its back held, which is a sudden quench.", "surface": "The slab was cut from the bulk crystal, with 3 bilayers and an H-capped back. The lowest bilayer and its H are held. For this impact it was thickened by 3.1 Å of its crystal. The cell is Si₇₂C₉H₃₆, over 115 Å², and 14.0 Å thick. Here only 27 atoms count as its back, and the rest are free.", "known_errors": "This is one trajectory, and no yield or mean. The first collision changes smoothly with the aim and the energy, but what leaves and what damage stays can change wholly with a shift of a few tenths of an Å, as a real surface's vibrations would bring. The surface is undamaged, where one under a plasma is soon disordered. The electrons stay in their ground state, so an ion's neutralisation energy and any heating of the electrons are left out. Along the part of its path that lies no more than 1 Å outside the slab, Lindhard and Scharff's formula puts the projectile's loss to them at 1.4 eV (6% of its energy), which is only a rough guide for so slow an atom. The usual cells' sizes and frictions were tested with the learned potential NEP89 and a ZBL repulsion, on 780 impacts of Ar at 25 to 75 eV on 13 surfaces, against cells of about 800 to 1,500 atoms, which for the amorphous ones were wider but no deeper. The projectile's fate was the same in 97%, and the energy that it kept differed by a mean 0.4% of the impact's. Where either cell lost an atom off its top, both lost as many in about 70%. The counts of broken bonds differed by 28% of their mean. This sort of impact hasn't been checked against measurements.", "doubts": ["Some of these results are doubtful; see the notes after them."], "depths": "Depths count down from the host's top, which is the highest atom of its own elements in the slab at rest, outside any loose molecule, and are negative above that. Bonds are judged by distance.", "first_atoms_near_the_line_of_flight_in_r²SCAN": [{"atom": "H", "depth_Å": -2.3, "off_the_line_by_Å": 1.03, "bonded_to": "1 C", "its_shortest_bond_Å": 1.1, "Bader_charge_e": 0.06}, {"atom": "H", "depth_Å": -2.3, "off_the_line_by_Å": 1.3, "bonded_to": "1 C", "its_shortest_bond_Å": 1.1, "Bader_charge_e": 0.06}, {"atom": "H", "depth_Å": -2.3, "off_the_line_by_Å": 1.93, "bonded_to": "1 C", "its_shortest_bond_Å": 1.1, "Bader_charge_e": 0.05}, {"atom": "H", "depth_Å": -2.3, "off_the_line_by_Å": 1.95, "bonded_to": "1 C", "its_shortest_bond_Å": 1.1, "Bader_charge_e": 0.05}], "outcome_in_r²SCAN": "The Ar is still trapped at the end, and once relaxed lies 1.5 Å beneath the host's top, 2.53 Å from the nearest Si. Nothing leaves within 441 fs. Once relaxed, atoms of the slab that have moved by over 1 Å: 18 H (the deepest began 2.3 Å above the host's top), of which 17 took a like atom's place (17 with no change of bonds, as when a group turns). The furthest move is 2.13 Å. Bonds between its remaining atoms that are broken: none. New ones: none.", "the_trajectory_in_r²SCAN": {"fs": 441, "steps": 400, "the_projectile's_greatest_depth_Å": 2.28, "its_closest_approaches_Å": {"C": 2.16, "H": 1.64, "Si": 1.97}, "greatest_kinetic_energy_of_one_of_the_slab's_atoms_eV": {"Si": {"in_the_trajectory": 1.26, "from_a_head-on_collision_of_two_free_atoms": 24.24}, "C": {"in_the_trajectory": 2.39, "from_a_head-on_collision_of_two_free_atoms": 17.77}, "H": {"in_the_trajectory": 1.13, "from_a_head-on_collision_of_two_free_atoms": 2.4}}, "where_the_energy_is_at_the_end_eV": {"the_motion_of_all_that_left": 0.0, "the_motion_of_all_that_stayed": 5.21, "potential_energy": 12.43, "taken_up_by_friction": 7.84, "lost_by_the_total's_error": -0.48}, "some_steps": {"columns": ["fs", "the projectile's depth, Å", "its kinetic energy, eV", "its nearest atom, Å", "the slab's kinetic energy, eV", "the potential energy, eV"], "rows": [[1.2, -5.07, 25.02, "H 2.96", 0.0, -0.02], [7.1, -4.42, 24.81, "H 2.37", 0.0, 0.18], [13.1, -3.77, 23.47, "H 1.90", 0.09, 1.43], [19.4, -3.13, 19.68, "H 1.70", 0.98, 4.35], [26.2, -2.5, 15.74, "H 1.67", 2.98, 6.3], [33.6, -1.89, 14.33, "H 2.05", 6.75, 3.91], [41.0, -1.29, 13.1, "H 2.49", 6.63, 5.28], [49.2, -0.68, 10.17, "Si 2.45", 3.94, 10.9], [84.9, 1.17, 4.66, "Si 2.42", 6.15, 14.01], [110.8, 2.17, 0.93, "Si 1.97", 7.05, 16.62], [135.3, 2.2, 0.27, "Si 2.38", 10.03, 13.96], [294.5, 1.39, 0.35, "Si 2.35", 7.21, 13.22], [416.4, 1.67, 0.09, "Si 2.47", 5.03, 12.94]]}}, "the_hardest_collision": {"about": "The step with the greatest force on the projectile, before anything had left. Its potential energy counts from the slab at rest and the projectile far away, and is a single point in each method on r²SCAN's structures. ", "fs": 110.8, "depth_Å": 2.17, "nearest_atom": "Si", "distance_Å": 1.97, "r²SCAN_force_eV_per_Å": 8.3, "the_projectile's_kinetic_energy_eV": 0.93, "potential_energy_eV": {"r²SCAN": 16.61, "r²SCAN+rVV10": 16.32, "PBEsol": 14.76, "RPBE": 16.63}, "the_methods'_spread": "1.87 eV, which is 7% of the impact's energy"}, "afterwards": {"about": "The slab was relaxed in r²SCAN to forces of 0.06 eV/Å, which can leave a few tenths of an eV of strain. The lasting energy is that of this slab over the untouched slab's and the free projectile's. The other methods' are single points on r²SCAN's structures. One k-point couples the damage to its periodic images, so each method's value includes +0.01 eV, by which a shifted 2×2 mesh changes r²SCAN's on the same structures.", "lasting_energy_eV (negative is downhill)": {"r²SCAN": 6.79, "r²SCAN+rVV10": 6.6, "PBEsol": 5.88, "RPBE": 6.86}, "methods_on_its_sign": "they agree", "starting_places_with_no_like_atom_within_1_Å": "1 H", "the_projectile's_place": "-0.59 -0.04 -1.51", "the_furthest_moves_of_over_1_Å": ["H from -1.91 0.28 2.30 to -3.11 2.03 2.47", "H from -2.11 2.04 2.30 to -3.20 0.27 2.46", "H from 0.31 0.98 2.30 to 2.20 0.34 2.43", "H from -3.53 0.98 2.30 to -1.62 1.07 2.49", "H from -4.03 -1.29 2.30 to -3.91 -3.19 2.41", "H from -1.61 4.31 2.30 to 0.08 3.60 2.36", "H from 2.23 -2.34 2.30 to 3.82 -3.20 2.47", "H from -0.19 5.36 2.30 to -1.58 4.21 2.42", "H from 1.93 0.28 2.30 to 1.81 2.07 2.47", "H from -3.83 -3.05 2.30 to -5.57 -2.56 2.42"]}, "starting_structure": {"about": "36 atoms at and beneath the first contact, relaxed in r²SCAN. All places are in Cartesian Å, with x and y from the aim, and z from the host's top. The line of flight crosses x = y = 0 at z = 4.30.", "cell": [[5.766, 9.986, 0.0], [-11.531, 0.0, 0.0], [0.0, 0.0, 28.0]], "r²SCAN_gap_on_these_k-points_eV": 1.69, "atoms": ["H -1.91 0.28 2.30", "H 1.93 0.28 2.30", "H 0.01 -3.05 2.30", "H 0.01 3.61 2.30", "H 0.31 0.98 2.30", "H -0.19 -1.29 2.30", "H 1.73 2.04 2.30", "H -1.61 -2.34 2.30", "H -2.11 2.04 2.30", "H 2.23 -2.34 2.30", "H -3.53 0.98 2.30", "H 3.66 -1.29 2.30", "H -4.03 -1.29 2.30", "H 4.15 0.98 2.30", "C 1.33 1.10 1.90", "C -0.59 -2.23 1.90", "C -2.52 1.10 1.90", "C 3.25 -2.23 1.90", "C -0.60 4.43 1.90", "Si 1.33 1.09 0.00", "Si -0.59 -2.23 0.00", "Si -2.52 1.09 0.00", "Si 3.25 -2.23 0.00", "Si -0.59 4.42 0.00", "Si -4.44 -2.23 0.00", "Si 1.33 -1.12 -0.79", "Si -0.59 2.21 -0.79", "Si -2.52 -1.12 -0.79", "Si 3.25 2.21 -0.79", "Si -0.59 -4.45 -0.79", "Si -4.44 2.21 -0.79", "Si 1.33 -1.12 -3.14", "Si -0.59 2.20 -3.14", "Si -2.52 -1.12 -3.14", "Si 3.25 2.20 -3.14", "Si -0.59 -0.01 -3.92"]}, "notes_on_the_results": {"doubts": ["The run reached its limit of steps at 441 fs, while an atom was still fast or loose or might rebound, so more might yet have happened."]}, "run_times": ["r²SCAN relaxation in VASP (117 atoms): 355 s on 32 vCPUs (AMD EPYC).", "single points of a free atom or molecule in VASP, in several spin states (r²SCAN) (1 atoms): 32 s on 16 vCPUs (AMD EPYC).", "a leg of a r²SCAN trajectory in VASP, 2 runs (118 atoms): 5,431 to 7,239 s each on 32 vCPUs (AMD EPYC, Intel Xeon).", "single points in VASP (r²SCAN, r²SCAN+rVV10, PBEsol, RPBE), 3 runs (117 to 118 atoms): 183 to 211 s each on 32 vCPUs (AMD EPYC, Intel Xeon).", "single points of a free atom or molecule in VASP, in several spin states (r²SCAN, r²SCAN+rVV10, PBEsol, RPBE) (1 atoms): 54 s on 16 vCPUs (AMD EPYC).", "r²SCAN relaxation in VASP, after an impact (118 atoms): 1,670 s on 32 vCPUs (AMD EPYC).", "single point in VASP (r²SCAN), 2 runs (117 to 118 atoms): 132 to 212 s each on 32 vCPUs (AMD EPYC, Intel Xeon).", "r²SCAN single point in VASP, with Bader's charges by critic2 (117 atoms): 159 s on 32 vCPUs (AMD EPYC)."]}